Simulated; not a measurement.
{"formula": "Sc4Ru3Al", "space_group": "R-3m", "property": "plasma frequency and Fermi velocity", "method": {"name": "r²SCAN", "program": "The DFT code and BoltzTraP2 26.3.1", "known_error": "In our tests on 28 metals, its plasma frequencies missed the measured ones by 13% in the median and were mostly too high, most of all in the magnets Fe and FeSn, at 1.7 and 2.6 times the measured."}, "notes": ["BoltzTraP2 interpolated the bands from 396 irreducible k-points. The sums over the Fermi surface are at 300 K, without spin–orbit coupling. The plasma frequency is Drude's, unscreened. All electrons are taken to have one mean free path λ, which isn't calculated. Correlations that make electrons heavier are left out."], "caution": "The crystal's structure or ground state is in some doubt; see the notes after the results.", "structure": {"cell": {"a": 4.569, "c": 22.464}, "sites": [["Sc", "6c", 0, 0, 0.1197], ["Sc", "6c", 0, 0, 0.371], ["Ru", "3a", 0, 0, 0], ["Ru", "6c", 0, 0, 0.2468], ["Al", "3b", 0, 0, 0.5]], "relaxed_in": "r²SCAN", "starting_structure": "a guess, made by putting other elements into another crystal's structure, and relaxing or resizing it with learned potentials"}, "values": {"plasma_frequency_eV": 3.64, "rms_fermi_velocity_1e5_m_per_s": 4.17, "resistivity_times_mean_free_path_1e-16_ohm_m2": 16.2, "lowest_plasma_frequency_eV": 3.57, "highest_plasma_frequency_eV": 3.68, "resistivity_times_mean_free_path_along_best_axis_1e-16_ohm_m2": 16.1, "resistivity_times_mean_free_path_along_worst_axis_1e-16_ohm_m2": 16.5}, "ground_state": {"method": "r²SCAN", "program": "dft", "energy_above_hull_meV_per_atom": 3, "magnetic_order": "none"}, "notes_on_the_results": {"notes": ["The plasma frequency is 3.68 eV in the ab plane and 3.57 along c, with a root mean square of 3.64. On their own k-mesh, these sums have 0.49 states per eV and atom at the Fermi level.", "The resistivity times λ is 16.1 × 10⁻¹⁶ Ω m² in the ab plane and 16.5 along c, with a harmonic mean of 16.2.", "The remaining notes are on the crystal's structure and ground state.", "Learned potentials relaxed some other structures of this formula and put them higher, and DFT didn't calculate them, so one may still be lower."]}, "run_times": {"this_property": ["r²SCAN single point with band energies (8 atoms, 392 k-points, bands at 58 k-points): 12 s on 4 vCPUs (AMD EPYC).", "r²SCAN single point with band energies, 4 runs (8 atoms, 392 k-points): from 8 s (bands at 169 k-points) to 13 s (bands at 320 k-points) on 16 vCPUs (AMD EPYC), summing to 42 s.", "BoltzTraP2, band interpolation and Boltzmann transport, 3 runs (8 atoms, 4 bands): from 4 s (58 irreducible k-points) to 5 s (396 irreducible k-points) on 4 vCPUs (AMD EPYC), summing to 13 s.", "Together these used 13 vCPU-minutes."]}}